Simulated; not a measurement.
{"capacitor": "A film of wurtzite Al₀.₆₇Sc₀.₃₃N (0001), 8 cation planes thick, at the polar bulk's lattice, between Pt(111) electrodes, polarised upwards, with one added H atom in the layer of cation plane 3", "model": "It's a periodic stack at 0 K, which starts as one domain with abrupt, coherent interfaces, though the search may move their outermost anions. One slab of the electrode joins the film's top to the next image's bottom, which shorts the capacitor. The cell's area is 55.3 Å², each plane has 6 of the film's cations, and the electrodes are strained onto it. The alloy is one ordered arrangement, with the same composition in every layer, and its rarer cations in zigzag chains of neighbours across the film, so its gap can differ from a random alloy's. Unless a change is named, the film starts stoichiometric, in whole bilayers. Polarisation is counted from the flat, layered form's, so it points to the metal-polar face.", "method": "Plane-wave PAW DFT in VASP 6.6.1 at 520 eV, with 3 irreducible k-points, Gaussian smearing of 0.15 eV and no spin. For each face the learned potential PET-MAD proposed structures, from a basin-hopping search of the registry and the outermost atoms' places, at one orientation of the electrode. Where it found several low ones, they were ranked by three DFT steps each, in a film of 6 cation planes whose middle was held as in the bulk. The whole stack's atoms and its third cell vector were then relaxed in r²SCAN+rVV10, with PET-MAD proposing the steps. Every other method is a single point on that structure. In that relaxed stack PET-MAD tried 24 places for the atom. After three DFT steps its best starts had 0.00 eV and 0.09 eV over the one that was relaxed in r²SCAN+rVV10, as a neutral cell. The defect repeats every 55 Å² (1.8×10¹⁴ cm⁻²), with its nearest image 5.6 Å away. A defect can trade electrons with the electrodes, and a charged one is then a sheet of charge, which can cost more than a dilute one would. The H comes from H₂ at 0 K, with no zero-point energy or correction of the molecule's binding. Where atoms took each other's sites, the defect is given where it ended. The bands' shifts are those of the electrostatic potential at the cations. A barrier is the distance from the Fermi level to the film's band edge, extrapolated to its outermost cations along the straight line of the electrostatic potential at its middle's atoms, whose slope is the field. In a polar (001) fluorite that line is fitted with a tail from each face, which falls to 31% a plane, so its field is the one that the middle would have without the faces' distortions. r²SCAN+rVV10's edges are those of a crystal that repeats the film's middle, on a Γ-centred mesh and without spin–orbit coupling. A layer's offset is null where it lacks a fifth or more of the bulk's anions.", "known_errors": "These energies have no measured values to be checked against. Faces of nearly the same energy can have very different barriers, and the search can miss a lower one. Between HfO₂, Hf₀.₅Zr₀.₅O₂ and ZrO₂ on one electrode, beyond the usual shift between those films, 30% of the barriers differed by over 0.25 eV (14% of their mean), and the worst by 2.5 eV, which can reverse the change on switching. So such a difference may come from the face that was found, and not from the film or electrode.", "numerical_checks": "The relaxation took 4 DFT points, and left a largest force of 0.023 eV/Å. A single point with spin ended with moments of up to 0.17 µB, on Pt, and an energy 0.016 eV a cell lower.", "the_film's_bulk": {"lattice": "stress-free", "atoms_in_its_cell": 12, "that_cell's_r²SCAN+rVV10_edges_A": [5.636, 5.657, 4.96], "angles_deg": [90.0, 90.0, 119.9], "gaps_eV": {"r²SCAN+rVV10": 3.28, "PBEsol": 2.8, "LDA": 2.75, "RPBE": 2.94, "TASK": 3.93, "HSE06": 4.2}, "the_polar_phase's_r²SCAN+rVV10_polarisation_across_the_film_uC_per_cm2": 106.3, "its_PBEsol_optical_permittivity": 5.7}, "the_electrodes": {"crystal": "fcc Pt", "face": "Pt(111)", "r²SCAN+rVV10_bulk_a_b_c_A": [3.935, 3.935, 3.935], "principal_strains_to_fit_the_film_percent": [1.8, 1.3], "atomic_planes": 5, "atoms_in_its_first_plane": {"Pt": 8}}, "energy_to_make_it_eV": {"r²SCAN+rVV10": 0.46, "PBEsol": 0.34, "LDA": 0.23, "RPBE": 0.56, "the_methods_agree_in_sign": "yes", "PBEsol_on_a_finer_k-mesh": 0.35, "r²SCAN+rVV10_with_spin": 0.46}, "without_the_defect": {"outcome": "It stays polar, with 102% of the bulk's polarisation across its middle.", "r²SCAN+rVV10_barriers_at_the_bottom_and_top_eV": {"for_electrons": [1.89, 2.22], "for_holes": [1.45, 1.12]}, "r²SCAN+rVV10_upward_field_MV_per_cm": 1.9}, "r²SCAN+rVV10_surroundings": {"the_moved_or_added_atom": {"height_above_the_bottom_cation_plane_A": 3.97, "its_nearest_atoms_A": "N 1.03; Al 2.10; Al 2.10; Sc 2.18; N 2.42; N 2.43; N 2.68; N 2.69", "Bader_charge_e": 0.36}, "electrons_that_the_electrode's_own_atoms_gain_at_the_bottom_and_top_by_Bader": [0.19, 0.1], "cation_planes_from_the_bottom": {"height_A": [0.0, 2.47, 5.03, 7.54, 10.04, 12.53, 15.03, 17.58], "cations'_offset_above_their_layer's_anions_A": [0.38, 0.43, 0.52, 0.54, 0.54, 0.53, 0.54, 0.59], "that_offset_in_the_bulk_A": [0.5, 0.5, 0.5, 0.5, 0.5, 0.5, 0.5, 0.5], "states_at_the_Fermi_level_per_eV_and_cation": [0.02, 0.0048, 0.00035, 7.7e-05, 0.00027, 0.00062, 0.0084, 0.017], "cations'_mean_Bader_charge_e": [2.23, 2.23, 2.23, 2.23, 2.23, 2.23, 2.23, 2.18], "that_offset_without_the_defect_A": [0.44, 0.52, 0.52, 0.51, 0.51, 0.51, 0.51, 0.56], "the_defect's_shift_of_the_bands_against_the_Fermi_level_eV": [-0.23, -0.35, -0.74, -0.54, -0.45, -0.32, -0.18, -0.08]}}, "r²SCAN+rVV10_structure": {"formula": "Sc16N48Al32Pt40H1", "cell_A": [[5.636, 0.0, 0.0], [0.0, 9.81, 0.0], [1.77, -0.776, 31.564]], "only_these_atoms_are_printed": "those within 4.5 Å of the defect", "atoms_x_y_z_A": "N 2.13 0.02 -0.13; Al 2.89 1.72 0.08; Al 2.89 8.13 0.08; N 2.97 1.83 1.99; N 2.98 8.03 1.99; Sc 1.95 0.02 2.12; N 5.51 0.03 2.12; Al 4.75 1.70 2.55; Al 4.75 8.16 2.55; Al 1.94 3.26 2.57; Al 1.94 6.60 2.57; H 3.11 0.03 3.97; N 4.71 1.78 4.46; N 4.71 8.08 4.46; N 1.88 3.15 4.47; N 1.88 6.71 4.47; N 2.26 0.03 4.54; Sc 0.10 0.03 4.90; Al 0.10 3.26 5.06; Al 0.10 6.61 5.06; Al 2.95 1.78 5.11; Al 2.95 8.08 5.11; N 3.00 1.80 6.96; N 3.00 8.07 6.96; N 5.64 0.03 7.05; Al 4.80 1.69 7.55; Al 4.80 8.17 7.55; Sc 2.05 0.03 7.56"}, "run_times": ["r²SCAN+rVV10 relaxation of the film's bulk crystal in VASP (12 atoms): 1,844 s on 32 vCPUs (AMD EPYC).", "r²SCAN+rVV10, PBEsol, LDA, RPBE, TASK band edges of the film's bulk crystal in VASP (12 atoms): 82 s on 32 vCPUs (Intel Xeon).", "HSE06 band edges of the film's bulk crystal in VASP (12 atoms): 927 s on 32 vCPUs (AMD EPYC).", "r²SCAN+rVV10 Berry phases and PBEsol optical permittivity of the film's bulk crystal in VASP (12 atoms): 672 s on 32 vCPUs (AMD EPYC).", "r²SCAN+rVV10 relaxation of an electrode's bulk crystal in VASP (4 atoms): 309 s on 16 vCPUs (AMD EPYC).", "r²SCAN+rVV10 relaxation and single points of a molecule in VASP (2 atoms): 117 s on 16 vCPUs (AMD EPYC).", "search for an interface's structure with the learned potential PET-MAD, 2 runs (88 atoms): 387 to 503 s each on 32 vCPUs (AMD EPYC, Intel Xeon).", "first relaxation of a capacitor with the learned potential PET-MAD, 7 runs (112 to 136 atoms): 14 to 24 s each on 8 vCPUs (AMD EPYC).", "r²SCAN+rVV10 relaxation of a capacitor in VASP, with steps from PET-MAD, 9 runs (112 to 137 atoms): 1,285 to 3,420 s each on 32 vCPUs (AMD EPYC, Intel Xeon).", "search for a defect's site with the learned potential PET-MAD (136 atoms): 105 s on 32 vCPUs (Intel Xeon).", "r²SCAN+rVV10 single point of a capacitor in VASP, with Bader charges by critic2, 2 runs (136 to 137 atoms): 819 to 1,056 s each on 32 vCPUs (AMD EPYC, Intel Xeon).", "PBEsol, LDA, RPBE single points of a capacitor in VASP, 2 runs (136 to 137 atoms): 969 to 996 s each on 32 vCPUs (Intel Xeon).", "PBEsol single point of a capacitor in VASP, 2 runs (136 to 137 atoms): 1,068 to 1,364 s each on 32 vCPUs (AMD EPYC).", "r²SCAN+rVV10 single point of a capacitor with spin in VASP, 2 runs (136 to 137 atoms): 2,457 to 4,445 s each on 32 vCPUs (AMD EPYC, Intel Xeon).", "TASK single point of a capacitor in VASP (136 atoms): 928 s on 32 vCPUs (Intel Xeon).", "r²SCAN+rVV10 band edges and Berry phase of a crystal that repeats the film's middle in VASP (12 atoms): 83 s on 32 vCPUs (AMD EPYC)."]}